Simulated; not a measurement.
{"material": "C2/m Ni₃Sn₄(20-1) on C2/c LuNbO₄(010)", "family": "metals on semiconductors and insulators", "design": {"substrate": "LuNbO4", "film": "Ni3Sn4", "fit": 1}, "method": "One abrupt interface between two stoichiometric slabs in vacuum, at 0 K, with the film strained to the substrate. Indices are on the axes of each space group's standard setting. Each crystal was relaxed beforehand in r²SCAN+rVV10 in VASP. The learned potential PET-MAD ranked its faces and endings, and with D3 chose the arrangement, and but for magnetic metals and some other magnets set the film's thinning and inner displacements and each slab's far face, which DFT holds as they are. r²SCAN+rVV10 in our DFT code (PAW, 480 eV, dipole correction) relaxed up to 6 Å on each side of the interface, and the same atoms of each slab alone, for up to three pairs of endings. The values are those of the pair with the highest work of separation less the cost of its two cuts, which is the potential's less what the bare slabs gain in DFT. Band edges are those of the unstrained bulk crystals in HSE06, plus any spin–orbit shift from r²SCAN in VASP, lined up by the atoms' potentials in each slab's middle, and followed to the interface along any field there.", "check_against_measurements": {"summary": "The barriers were compared with published measurements on 249 pairs, whatever face was measured and with a pair's two barriers related by its measured gap, and were 0.45 eV off for electrons and 0.53 for holes (root mean square), with the largest misses on wide gaps. Their differences between two substrates under one metal beat predicting none, though for electrons only narrowly without the gaps of over 5 eV, but those between two metals on one substrate didn't: they were 0.44 eV off against 0.38, though 70% of those measured at 0.2 eV or more had the right sign. The works were compared with those of 62 pairs, mostly from liquid drops on ceramics or glass and then raised by 28% (the median by which the solid metals' calculated surface energies exceed their liquids' measured surface tensions), and were 0.76 J/m² too high on average, most of all on nitrides, SiC and diamond, and their differences were worse than predicting none (1.04 against 0.54 J/m²). The dipole is unchecked. Where two metals' barriers were calculated to differ by 0.65 eV or more, the measured difference was typically a third of that, so a ranking of metals is the calculation's, and may not hold in real contacts. The 25 electron barriers that were calculated at 0.6 eV or less, with 1.5 eV or more for holes, were 0.5 eV too low on average. About a fifth of the library was added after this comparison: most of its magnets, ordered alloys and semimetals, every crystal of over 24 atoms, and those with Pr, Nd or a noble gas. Eleven electron barriers with those metals, seven of them Cr's, were then 0.77 eV off, or 0.43 without Cr on BN, which was 2.2 eV too low. Three more were stopped unfinished.", "properties": {"electron barrier": {"bar": "missed, with an error in a change of substrate of 0.63 eV, against a bar of 0.40 and 1.31 for predicting no change", "least_change_taken_as_resolved": "0.65 eV"}, "hole barrier": {"bar": "missed, with an error in a change of substrate of 0.80 eV, against a bar of 0.40 and 1.71 for predicting no change", "least_change_taken_as_resolved": "0.8 eV"}}, "failed": {"a barrier's change between two metals on one substrate": "an error of 0.44 eV, against a bar of 0.40 and 0.38 for predicting no change", "work of separation": "an error in a change of 1.04 J/m², against a bar of 0.45 and 0.54 for predicting no change"}}, "known_limit": "Against measurements of liquid metals on crystals with a gap, this method's works of separation did worse than predicting no change. They are those of ideal, clean faces, and can be many times the measured ones, above all on diamond, SiC and nitrides. Where our DFT code holds a lanthanide's 4f shell in the core, it uses pslibrary's PAW files with an added f projector. That projector was set by agreement with VASP, so a repeat in VASP isn't wholly independent.", "warnings": ["The 4f electrons of Lu are held in the core, as for a trivalent atom, by pslibrary's PAW files with an added f projector that was set by agreement with VASP.", "Nothing tests how far the two crystals would react in time, or whether this interface could be grown. Other faces, endings or oxygen contents can give very different values."], "substrate": {"formula": "LuNbO4", "space_group": "C2/c", "lattice_lengths_A": [6.954, 10.71, 5.019], "face": "(010)", "cells_in_the_ending": 1, "outer_planes_before_relaxing": "O₂, LuNb at 1.0 Å, O₂ at 1.9 Å, O₂ at 2.6 Å", "on_the_relaxed_bare_face": "each element's outermost atom lies at a depth of 0.0 Å for O, 1.0 Å for Lu and 1.0 Å for Nb", "hse06_gap_eV": 5.2, "r2scan_rvv10_gap_without_spin_orbit_coupling_eV": 4.1, "spin_orbit_coupling_included": true, "bare_ionisation_energy_eV": 8.67, "bare_electron_affinity_eV": 3.46}, "film": {"formula": "Ni3Sn4", "space_group": "C2/m", "lattice_lengths_A": [12.135, 4.041, 5.201], "face": "(20-1)", "cells_in_the_ending": 1, "outer_planes_before_relaxing": "Sn, Ni at 0.3 Å, Ni at 0.7 Å, Ni at 1.2 Å", "on_the_relaxed_bare_face": "each element's outermost atom lies at a depth of 0.0 Å for Sn and 0.7 Å for Ni", "note": "The lattice lengths are the unstrained crystal's, and the bare levels the strained film's.", "bare_work_function_eV": 4.46}, "fit": "3 cells of Ni₃Sn₄(20-1) on 3 of LuNbO₄(010), with [112] along [100], in 77.6 Å² and 207 atoms; the film is strained by −2.7% and −4.4% in the plane and +3.1% along its normal", "values": {"electron_barrier_eV": 0.56, "hole_barrier_eV": 4.65, "work_of_separation_J_per_m2": 0.48, "shortest_distance_across_A": 1.98, "interface_dipole_eV": 0.44}, "standard_errors": {}, "definitions": {"electron_barrier_eV": "The substrate's conduction edge less the Fermi level.", "hole_barrier_eV": "The Fermi level less the substrate's valence edge.", "work_of_separation_J_per_m2": "The energy to part the interface into two relaxed slabs, with the film still strained.", "shortest_distance_across_A": "The shortest distance between an atom of the substrate and one of the film.", "interface_dipole_eV": "How far joining raises the film's levels against the substrate's, from where a common vacuum level puts them."}, "search": ["the learned potential PET-MAD, with D3's dispersion, relaxed 30 placings of 3 pairs of endings, and has a work of separation of 0.59 J/m² for this one", "LuNbO₄ ends, before relaxing and in one cell of its face, in O₂, LuNb at 1.0 Å, O₂ at 1.9 Å, O₂ at 2.6 Å", "Ni₃Sn₄ ends, before relaxing and in one cell of its face, in Sn, Ni at 0.3 Å, Ni at 0.7 Å, Ni at 1.2 Å"], "other_endings": ["in the same DFT with Ni₃Sn₄ ending in Sn, Sn at 1.3 Å, Ni at 1.7 Å, Ni at 2.1 Å (the cut goes through a plane of Sn₂, and leaves it partly filled, with Sn), which ranks 0.12 J/m² behind: electron barrier 1.28 eV, hole barrier 3.93 eV, dipole −0.32 eV and work of separation 0.36 J/m², with a bare work function of 4.42 eV for Ni₃Sn₄ and Sn–O nearest across (its joined cell's furthest atom, of Sn, moved 1.84 Å; less sure, for a rearranged joined cell and a rearranged bare slab)", "in the same DFT with Ni₃Sn₄ ending in Sn₂, Sn at 1.6 Å, Ni at 1.9 Å, Ni at 2.4 Å, which ranks 0.15 J/m² behind: electron barrier 1.22 eV, hole barrier 3.98 eV, dipole −0.03 eV and work of separation 0.33 J/m², with a bare work function of 4.66 eV for Ni₃Sn₄ and Sn–O nearest across (its joined cell's furthest atom, of O, moved 0.33 Å)"], "bonding": "shortest distance across 1.98 Å (Ni–O, the film's atom first); contacts within 1.17 times their covalent radii and 0.7 Å of both atoms' shortest: Ni–O 2.6 per nm² at 1.98–2.02 Å, Sn–O 2.6 per nm² at 2.30–2.31 Å, Sn–Lu 1.3 per nm² at 3.17 Å, Ni–Lu 1.3 per nm² at 3.60 Å", "structure": {"cell_A": [[-4.673, 5.151, 0.0], [-10.384, -5.151, 0.0], [0.0, 0.0, 48.0]], "symbols": "O O Lu Nb O O O O Nb Lu O O O O Lu Nb O O O O Nb Lu O O O O Lu Nb O O O O Nb Lu O O O O Lu Nb O O O O Nb Lu O O O O Lu Nb O O O O Nb Lu O O O O Lu Nb O O O O Nb Lu O O O O Lu Nb O O O O Nb Lu O O O O Lu Nb O O O O Nb Lu O O O O Lu Nb O O O O Nb Lu O O O O Lu Nb O O O O Nb Lu O O O O Lu Nb O O O O Nb Lu O O O O Lu Nb O O O O Nb Lu O O Sn Sn Sn Ni Ni Ni Sn Sn Sn Sn Ni Ni Ni Sn Sn Sn Sn Ni Ni Ni Sn Sn Sn Sn Ni Ni Ni Sn Sn Sn Sn Ni Ni Ni Sn Sn Sn Sn Ni Ni Ni Sn Sn Sn Sn Ni Ni Ni Sn Sn Sn Sn Ni Ni Ni Sn Sn Sn Sn Ni Ni Ni Sn", "substrate_atoms": 144, "positions_from_the_learned_potential_A": [[-5.23, -1.09, 6.54], [-7.31, 1.11, 6.53], [-8.61, 2.58, 7.53], [-6.28, 0.01, 7.56], [-7.15, 3.91, 8.4], [-5.05, 1.25, 8.41], [-7.61, 1.31, 9.2], [-4.93, -1.31, 9.21], [-8.78, 0.0, 9.98], [-6.1, 2.58, 10.22], [-4.97, 0.86, 11.1], [-2.56, -0.86, 11.1], [-7.4, 1.71, 11.94], [-4.8, 3.44, 11.94], [-6.27, 0.0, 12.85], [-8.61, 2.58, 13.05], [-9.76, 1.28, 13.88], [-2.79, -1.28, 13.88], [-4.95, 3.87, 14.57], [-7.25, 1.28, 14.57], [-6.1, 2.58, 15.4], [-8.78, 0.0, 15.6], [-7.31, 3.44, 16.51], [-9.91, 1.71, 16.51], [-5.06, -0.87, 17.3], [-7.48, 0.87, 17.3], [-8.61, 2.58, 18.21], [-6.27, 0.0, 18.4], [-7.07, 3.86, 19.24], [-5.13, 1.29, 19.24], [-7.64, 1.29, 19.92], [-4.91, -1.29, 19.92], [-8.78, 0.0, 20.76], [-6.1, 2.58, 20.96], [-4.98, 0.87, 21.87], [-2.55, -0.87, 21.87], [-7.41, 1.71, 22.71], [-4.79, 3.44, 22.72], [-1.26, -0.01, 23.55], [-8.61, 2.57, 23.81], [-9.82, 1.32, 24.63], [-2.73, -1.3, 24.62], [-4.87, 3.84, 25.4], [-7.34, 1.26, 25.35], [-6.05, 2.49, 26.09], [-8.75, -0.03, 26.35], [-7.23, 3.47, 27.21], [-10.26, 1.33, 27.17], [-4.89, 4.06, 6.54], [-2.29, 1.11, 6.53], [-3.59, 2.58, 7.53], [-1.26, 0.01, 7.56], [-12.51, -1.24, 8.4], [-10.42, -3.9, 8.41], [-2.59, 1.31, 9.2], [-4.59, 3.85, 9.21], [-3.76, 0.0, 9.98], [-11.46, -2.57, 10.22], [-10.34, -4.29, 11.1], [-12.59, -0.86, 11.1], [-2.38, 1.71, 11.94], [-10.17, -1.71, 11.94], [-1.25, 0.0, 12.85], [-3.59, 2.58, 13.05], [-4.74, 1.28, 13.88], [-12.83, -1.28, 13.88], [-10.32, -1.28, 14.57], [-2.23, 1.28, 14.57], [-11.47, -2.58, 15.4], [-3.76, -0.0, 15.6], [-12.68, -1.71, 16.51], [-4.89, 1.71, 16.51], [-4.72, 4.28, 17.3], [-2.47, 0.87, 17.3], [-3.59, 2.58, 18.21], [-1.25, -0.0, 18.4], [-12.44, -1.29, 19.24], [-10.49, -3.86, 19.24], [-2.62, 1.29, 19.92], [-4.57, 3.86, 19.92], [-3.76, 0.0, 20.76], [-11.47, -2.58, 20.96], [-10.34, -4.28, 21.87], [-12.59, -0.87, 21.87], [-2.38, 1.7, 22.73], [-10.16, -1.71, 22.72], [-11.29, 0.01, 23.54], [-3.57, 2.58, 23.82], [-4.81, 1.31, 24.63], [-12.77, -1.29, 24.62], [-10.19, -1.3, 25.38], [-2.35, 1.35, 25.45], [-11.48, -2.51, 26.17], [-3.75, -0.02, 26.33], [-12.41, -1.35, 27.22], [-5.09, 1.47, 27.24], [-10.25, -1.09, 6.54], [-12.33, 1.11, 6.53], [-8.96, -2.57, 7.53], [-11.29, 0.01, 7.56], [-7.49, -1.24, 8.4], [-10.07, 1.25, 8.41], [-7.96, -3.84, 9.2], [-9.95, -1.31, 9.21], [-13.8, 0.0, 9.98], [-6.45, -2.57, 10.22], [-9.99, 0.86, 11.1], [-7.57, -0.86, 11.1], [-7.74, -3.44, 11.94], [-5.15, -1.71, 11.94], [-11.29, 0.0, 12.85], [-8.96, -2.58, 13.05], [-10.1, -3.87, 13.88], [-7.81, -1.28, 13.88], [-5.3, -1.28, 14.57], [-12.27, 1.28, 14.57], [-6.45, -2.58, 15.4], [-13.8, 0.0, 15.6], [-7.66, -1.71, 16.51], [-10.25, -3.44, 16.51], [-10.08, -0.87, 17.3], [-12.5, 0.87, 17.3], [-8.96, -2.58, 18.21], [-11.29, 0.0, 18.4], [-7.42, -1.29, 19.24], [-10.15, 1.29, 19.24], [-7.98, -3.86, 19.92], [-9.93, -1.29, 19.92], [-13.8, 0.0, 20.76], [-6.45, -2.58, 20.96], [-9.99, 0.87, 21.87], [-7.57, -0.87, 21.87], [-7.76, -3.43, 22.71], [-5.14, -1.71, 22.72], [-6.28, 0.0, 23.54], [-8.97, -2.59, 23.82], [-10.2, -3.84, 24.64], [-7.72, -1.33, 24.67], [-5.2, -1.31, 25.42], [-7.73, -3.83, 25.34], [-6.48, -2.57, 26.09], [-13.85, 0.05, 26.3], [-7.44, -1.58, 27.35], [-10.47, -3.54, 27.34], [-7.58, 3.2, 41.47], [-5.73, -0.62, 41.28], [-4.88, 2.06, 39.92], [-3.74, -0.27, 39.5], [-7.24, 2.48, 39.04], [-6.1, 0.15, 38.54], [-4.94, -2.22, 38.37], [-4.13, 0.54, 36.9], [-6.89, 1.76, 36.66], [-4.88, -2.34, 35.32], [-4.94, 2.16, 35.0], [-3.77, -0.21, 34.52], [-7.28, 2.55, 34.08], [-6.14, 0.21, 33.69], [-8.79, 1.22, 32.38], [-3.43, -0.97, 32.23], [-6.14, 0.04, 30.6], [-4.96, -2.28, 30.58], [-5.0, 2.19, 30.01], [-3.81, -0.14, 29.89], [-7.41, 2.8, 29.32], [-11.05, 1.48, 41.47], [-9.19, -2.34, 41.28], [-8.34, 0.34, 39.92], [-7.2, -1.99, 39.5], [-10.7, 0.76, 39.04], [-9.56, -1.57, 38.54], [-8.4, -3.93, 38.37], [-7.6, -1.18, 36.9], [-10.35, 0.04, 36.66], [-8.34, -4.06, 35.32], [-8.4, 0.44, 35.0], [-7.23, -1.92, 34.52], [-10.74, 0.84, 34.06], [-9.59, -1.5, 33.67], [-12.23, -0.49, 32.36], [-6.91, -2.65, 32.16], [-9.51, -1.66, 30.48], [-8.36, -4.01, 30.53], [-8.45, 0.58, 29.95], [-7.3, -1.82, 29.37], [-10.8, 1.06, 29.3], [-14.51, -0.24, 41.47], [-2.27, 1.1, 41.28], [-11.8, -1.37, 39.92], [-10.66, -3.71, 39.5], [-14.16, -0.96, 39.04], [-2.64, 1.86, 38.54], [-1.48, -0.5, 38.37], [-11.06, -2.9, 36.9], [-3.43, 3.48, 36.66], [-1.41, -0.63, 35.32], [-11.86, -1.28, 35.0], [-10.7, -3.64, 34.52], [-14.19, -0.87, 34.05], [-2.67, 1.93, 33.66], [-5.31, 2.94, 32.39], [-10.32, -4.35, 32.14], [-2.52, 1.82, 30.52], [-1.45, -0.57, 30.62], [-11.89, -1.14, 29.95], [-10.66, -3.62, 29.38], [-14.34, -0.78, 29.38]], "relaxed_positions_A": [[-5.23, -1.09, 6.54], [-7.31, 1.11, 6.53], [-8.61, 2.58, 7.53], [-6.28, 0.01, 7.56], [-7.15, 3.91, 8.4], [-5.05, 1.25, 8.41], [-7.61, 1.31, 9.2], [-4.93, -1.31, 9.21], [-8.78, 0.0, 9.98], [-6.1, 2.58, 10.22], [-4.97, 0.86, 11.1], [-2.56, -0.86, 11.1], [-7.4, 1.71, 11.94], [-4.8, 3.44, 11.94], [-6.27, 0.0, 12.85], [-8.61, 2.58, 13.05], [-9.76, 1.28, 13.88], [-2.79, -1.28, 13.88], [-4.95, 3.87, 14.57], [-7.25, 1.28, 14.57], [-6.1, 2.58, 15.4], [-8.78, 0.0, 15.6], [-7.31, 3.44, 16.51], [-9.91, 1.71, 16.51], [-5.06, -0.87, 17.3], [-7.48, 0.87, 17.3], [-8.61, 2.58, 18.21], [-6.27, 0.0, 18.4], [-7.07, 3.86, 19.24], [-5.13, 1.29, 19.24], [-7.64, 1.29, 19.92], [-4.91, -1.29, 19.92], [-8.78, 0.0, 20.76], [-6.1, 2.58, 20.96], [-4.98, 0.87, 21.87], [-2.55, -0.87, 21.87], [-7.39, 1.7, 22.66], [-4.81, 3.45, 22.67], [-1.25, -0.0, 23.57], [-8.6, 2.58, 23.76], [-9.79, 1.31, 24.57], [-2.76, -1.27, 24.57], [-4.88, 3.86, 25.34], [-7.31, 1.25, 25.3], [-6.04, 2.5, 26.09], [-8.75, -0.03, 26.25], [-7.24, 3.46, 27.18], [-10.19, 1.32, 27.13], [-4.89, 4.06, 6.54], [-2.29, 1.11, 6.53], [-3.59, 2.58, 7.53], [-1.26, 0.01, 7.56], [-12.51, -1.24, 8.4], [-10.42, -3.9, 8.41], [-2.59, 1.31, 9.2], [-4.59, 3.85, 9.21], [-3.76, 0.0, 9.98], [-11.46, -2.57, 10.22], [-10.34, -4.29, 11.1], [-12.59, -0.86, 11.1], [-2.38, 1.71, 11.94], [-10.17, -1.71, 11.94], [-1.25, 0.0, 12.85], [-3.59, 2.58, 13.05], [-4.74, 1.28, 13.88], [-12.83, -1.28, 13.88], [-10.32, -1.28, 14.57], [-2.23, 1.28, 14.57], [-11.47, -2.58, 15.4], [-3.76, 0.0, 15.6], [-12.68, -1.71, 16.51], [-4.89, 1.71, 16.51], [-4.72, 4.28, 17.3], [-2.47, 0.87, 17.3], [-3.59, 2.58, 18.21], [-1.25, 0.0, 18.4], [-12.44, -1.29, 19.24], [-10.49, -3.86, 19.24], [-2.62, 1.29, 19.92], [-4.57, 3.86, 19.92], [-3.76, 0.0, 20.76], [-11.47, -2.58, 20.96], [-10.34, -4.28, 21.87], [-12.59, -0.87, 21.87], [-2.37, 1.69, 22.68], [-10.17, -1.7, 22.65], [-11.28, 0.01, 23.55], [-3.58, 2.58, 23.76], [-4.77, 1.29, 24.57], [-12.79, -1.28, 24.55], [-10.2, -1.27, 25.26], [-2.31, 1.31, 25.4], [-11.46, -2.49, 26.11], [-3.73, -0.03, 26.29], [-12.37, -1.3, 27.13], [-5.08, 1.42, 27.17], [-10.25, -1.09, 6.54], [-12.33, 1.11, 6.53], [-8.96, -2.57, 7.53], [-11.29, 0.01, 7.56], [-7.49, -1.24, 8.4], [-10.07, 1.25, 8.41], [-7.96, -3.84, 9.2], [-9.95, -1.31, 9.21], [-13.8, 0.0, 9.98], [-6.45, -2.57, 10.22], [-9.99, 0.86, 11.1], [-7.57, -0.86, 11.1], [-7.74, -3.44, 11.94], [-5.15, -1.71, 11.94], [-11.29, 0.0, 12.85], [-8.96, -2.58, 13.05], [-10.1, -3.87, 13.88], [-7.81, -1.28, 13.88], [-5.3, -1.28, 14.57], [-12.27, 1.28, 14.57], [-6.45, -2.58, 15.4], [-13.8, 0.0, 15.6], [-7.66, -1.71, 16.51], [-10.25, -3.44, 16.51], [-10.08, -0.87, 17.3], [-12.5, 0.87, 17.3], [-8.96, -2.58, 18.21], [-11.29, 0.0, 18.4], [-7.42, -1.29, 19.24], [-10.15, 1.29, 19.24], [-7.98, -3.86, 19.92], [-9.93, -1.29, 19.92], [-13.8, 0.0, 20.76], [-6.45, -2.58, 20.96], [-9.99, 0.87, 21.87], [-7.57, -0.87, 21.87], [-7.74, -3.44, 22.65], [-5.15, -1.7, 22.67], [-6.27, 0.0, 23.56], [-8.96, -2.58, 23.76], [-10.16, -3.85, 24.57], [-7.73, -1.32, 24.59], [-5.22, -1.3, 25.38], [-7.7, -3.85, 25.29], [-6.47, -2.59, 26.09], [-13.85, 0.05, 26.26], [-7.52, -1.58, 27.25], [-10.35, -3.46, 27.23], [-7.62, 3.21, 41.51], [-5.77, -0.61, 41.33], [-4.92, 2.08, 39.96], [-3.78, -0.26, 39.54], [-7.27, 2.49, 39.08], [-6.14, 0.16, 38.58], [-4.98, -2.2, 38.41], [-4.17, 0.55, 36.95], [-6.93, 1.77, 36.7], [-4.91, -2.33, 35.37], [-4.98, 2.17, 35.05], [-3.81, -0.19, 34.57], [-7.32, 2.58, 34.12], [-6.18, 0.23, 33.72], [-8.82, 1.23, 32.42], [-3.44, -0.93, 32.25], [-6.18, -0.02, 30.47], [-4.99, -2.3, 30.6], [-5.01, 2.18, 30.08], [-3.83, -0.18, 29.89], [-7.43, 2.77, 29.36], [-11.08, 1.5, 41.51], [-9.23, -2.32, 41.33], [-8.38, 0.36, 39.96], [-7.24, -1.98, 39.54], [-10.74, 0.77, 39.08], [-9.6, -1.56, 38.58], [-8.44, -3.92, 38.41], [-7.64, -1.17, 36.95], [-10.39, 0.06, 36.7], [-8.38, -4.05, 35.37], [-8.44, 0.46, 35.05], [-7.27, -1.91, 34.57], [-10.78, 0.86, 34.14], [-9.64, -1.48, 33.7], [-12.28, -0.49, 32.44], [-6.94, -2.68, 32.21], [-9.53, -1.7, 30.47], [-8.42, -4.05, 30.57], [-8.52, 0.57, 30.0], [-7.37, -1.85, 29.24], [-10.87, 1.06, 29.32], [-14.55, -0.22, 41.51], [-2.31, 1.11, 41.33], [-11.84, -1.36, 39.96], [-10.7, -3.69, 39.54], [-14.2, -0.94, 39.08], [-2.68, 1.88, 38.58], [-1.52, -0.49, 38.41], [-11.1, -2.88, 36.95], [-3.47, 3.49, 36.7], [-1.45, -0.61, 35.37], [-11.9, -1.26, 35.05], [-10.74, -3.63, 34.57], [-14.24, -0.85, 34.13], [-2.71, 1.95, 33.7], [-5.33, 2.94, 32.43], [-10.38, -4.37, 32.19], [-2.47, 1.77, 30.19], [-1.42, -0.58, 30.6], [-11.92, -1.11, 30.07], [-10.56, -3.65, 29.19], [-14.34, -0.84, 29.26]], "largest_force_eV_per_A": 0.048}, "run_times": ["structure search with the learned potential PET-MAD and D3 (207 atoms): 488 s on 16 vCPUs (AMD EPYC).", "r²SCAN+rVV10 potentials and edges of a bulk crystal in our DFT code (12 atoms): 8 s on 16 vCPUs (AMD EPYC).", "HSE06 band edges of a bulk crystal in our DFT code (12 atoms): 42 s on 16 vCPUs (AMD EPYC).", "r²SCAN+rVV10 relaxation of a slab in our DFT code, 6 runs (144 to 207 atoms): 1,391 to 17,505 s each on 16 vCPUs (Intel Xeon).", "r²SCAN+rVV10 single point of a slab in our DFT code, 3 runs (207 atoms): 7,291 to 13,073 s each on 60 vCPUs (Intel Xeon).", "r²SCAN+rVV10 single point of a slab in our DFT code (144 atoms): 785 s on 16 vCPUs (AMD EPYC).", "r²SCAN+rVV10 relaxation of a slab in our DFT code, 3 runs (63 atoms): 151 to 219 s each on 16 vCPUs (Intel Xeon).", "r²SCAN+rVV10 single point of a slab in our DFT code, 3 runs (63 atoms): 167 to 242 s each on 16 vCPUs (Intel Xeon)."]}